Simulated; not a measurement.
{"formula": "Ca2GaF7", "space_group": "Pnma", "property": "Bader charges", "method": {"name": "r²SCAN, with Bader's analysis of the density", "program": "our DFT code", "known_error": "In our tests on over 100 crystals, our DFT code's and VASP's mean charges of an element differed by 0.01 e in the median, and by about 0.3 e at most, in perchlorates, where our DFT code's match a calculation with all the electrons."}, "notes": ["A Bader charge is not an oxidation state: in a salt it's usually smaller, and in an alloy it also counts how the atoms share the space.", "Our own script averages the atoms' charges, and gives any maximum of the density on a bond between two like atoms of a non-metal or metalloid to those atoms.", "The remaining notes are on the crystal's structure and ground state.", "The gap of a halide in r²SCAN is typically 25 to 35% too narrow, by our tests."], "values": {"mean_charges_e": {"Ca": 1.71, "Ga": 2.21, "F": -0.8}, "mean_basin_volumes_Å3": {"Ca": 11.8, "Ga": 6.4, "F": 14.7}}, "structure": {"cell": {"a": 7.782, "b": 7.072, "c": 9.676}, "sites": [["Ca", "4c", 0.1196, 0.25, 0.2429], ["Ca", "4c", 0.3088, 0.25, 0.896], ["Ga", "4c", 0.3161, 0.25, 0.5567], ["F", "4c", 0.0435, 0.25, 0.0118], ["F", "4c", 0.0949, 0.25, 0.6289], ["F", "4c", 0.3765, 0.25, 0.1293], ["F", "8d", 0.1238, 0.5675, 0.1909], ["F", "8d", 0.2484, 0.5698, 0.9203]], "relaxed_in": "r²SCAN", "starting_structure": "a guess, made by putting other elements into another crystal's structure, and relaxing or resizing it with learned potentials"}, "ground_state": {"method": "r²SCAN", "program": "our DFT code", "energy_above_hull_meV_per_atom": 1, "magnetic_order": "none"}, "run_times": {"this_property": ["Our DFT code, r²SCAN single point with Bader charges (40 atoms, 72 k-points): 18 s on 16 vCPUs (AMD EPYC)."]}}